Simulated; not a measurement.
{"material": "C2/c Nb₂O₅(100) on Pnma LaBO₃(011)", "family": "junctions of semiconductors and insulators", "design": {"substrate": "LaBO3", "film": "Nb2O5", "fit": 1}, "method": "One abrupt interface between two stoichiometric slabs in vacuum, at 0 K, with the film strained to the substrate. Indices are on the axes of each space group's standard setting. Each crystal was relaxed beforehand in r²SCAN+rVV10 in VASP. The learned potential PET-MAD ranked its faces and endings, and with D3 chose the arrangement, and but for magnetic metals and some other magnets set the film's thinning and inner displacements and each slab's far face, which DFT holds as they are. r²SCAN+rVV10 in our DFT code (PAW, 480 eV, dipole correction) relaxed up to 6 Å on each side of the interface, and the same atoms of each slab alone, for up to three pairs of endings. The values are those of the pair with the highest work of separation less the cost of its two cuts, which is the potential's less what the bare slabs gain in DFT. Band edges are those of the unstrained bulk crystals in HSE06, plus any spin–orbit shift from r²SCAN in VASP, lined up by the atoms' potentials in each slab's middle, and followed to the interface along any field there.", "check_against_measurements": {"summary": "The valence offsets were compared with published measurements on 103 pairs, whatever face was measured, and the conduction offsets on 40, many of them derived from measured gaps. They were 0.91 and 0.93 eV off (root mean square). Half of the valence offsets were within 0.38 eV, but 19 missed by over 1 eV, and the worst by 3.9 eV. Sorted afterwards, those with a face that is said to be made neutral by a partly filled plane, or with a warning of a field, did no better than predicting no change, and those with a gap of over 6 eV were about 1.2 eV off. The work and the dipole are unchecked. About a fifth of the library was added after this comparison: most of its magnets, ordered alloys and semimetals, every crystal of over 24 atoms, and those with Pr, Nd or a noble gas.", "properties": {"valence offset": {"bar": "missed, with a mean error in a change of 0.92 eV, against a bar of 0.35 and 1.76 for predicting no change", "least_change_taken_as_resolved": "0.95 eV"}, "conduction offset": {"bar": "missed, with a mean error in a change of 0.70 eV, against a bar of 0.35 and 1.42 for predicting no change", "least_change_taken_as_resolved": "0.95 eV"}}}, "known_limit": "Our DFT code often warns that a k-mesh, which is shifted off Γ, lacks the crystal's symmetry. For 107 bulk crystals with that warning, the HSE06 gaps were within 0.1 eV of VASP's. Its effect on the slabs is untested.", "warnings": ["Nothing tests how far the two crystals would react in time, or whether this interface could be grown. Other faces, endings or oxygen contents can give very different values."], "caution": "Some of these results are doubtful; see the notes after them.", "substrate": {"formula": "LaBO3", "space_group": "Pnma", "lattice_lengths_A": [5.806, 5.108, 8.235], "face": "(011)", "cells_in_the_ending": 1, "outer_planes_before_relaxing": "La₂O₂, O₄ at 0.7 Å, B₄ at 1.5 Å, O₄ at 2.2 Å", "on_the_relaxed_bare_face": "each element's outermost atom lies at a depth of 0.0 Å for O, 0.2 Å for La and 1.3 Å for B", "hse06_gap_eV": 6.73, "r2scan_rvv10_gap_without_spin_orbit_coupling_eV": 5.33, "spin_orbit_coupling_included": true, "bare_ionisation_energy_eV": 5.91, "bare_electron_affinity_eV": -0.82}, "film": {"formula": "Nb2O5", "space_group": "C2/c", "lattice_lengths_A": [12.77, 4.868, 5.545], "face": "(100)", "cells_in_the_ending": 1, "outer_planes_before_relaxing": "O₂, Nb₂ at 0.8 Å, O₂ at 1.2 Å, O₂ at 2.5 Å", "on_the_relaxed_bare_face": "each element's outermost atom lies at a depth of 0.0 Å for O and 1.1 Å for Nb", "note": "The lattice lengths are the unstrained crystal's, and the bare levels the strained film's.", "hse06_gap_eV": 4.11, "r2scan_rvv10_gap_without_spin_orbit_coupling_eV": 3.09, "spin_orbit_coupling_included": true, "bare_ionisation_energy_eV": 8.89, "bare_electron_affinity_eV": 4.79}, "fit": "2 cells of Nb₂O₅(100) on 1 of LaBO₃(011), with [001] along [100], in 56.3 Å² and 184 atoms; the film is strained by +4.7% and −0.5% in the plane and −1.5% along its normal", "values": {"valence_offset_eV": -1.49, "conduction_offset_eV": -4.12, "work_of_separation_J_per_m2": 1.0, "shortest_distance_across_A": 2.11, "interface_dipole_eV": 1.49, "alignment": "staggered (type II), with the lower conduction edge in Nb₂O₅ and the higher valence edge in LaBO₃"}, "standard_errors": {}, "definitions": {"valence_offset_eV": "The film's valence edge less the substrate's.", "conduction_offset_eV": "The film's conduction edge less the substrate's.", "work_of_separation_J_per_m2": "The energy to part the interface into two relaxed slabs, with the film still strained.", "shortest_distance_across_A": "The shortest distance between an atom of the substrate and one of the film.", "interface_dipole_eV": "How far joining raises the film's levels against the substrate's, from where a common vacuum level puts them."}, "search": ["the learned potential PET-MAD, with D3's dispersion, relaxed 32 placings, and has a work of separation of 1.13 J/m² for this one", "LaBO₃ ends, before relaxing and in one cell of its face, in La₂O₂, O₄ at 0.7 Å, B₄ at 1.5 Å, O₄ at 2.2 Å", "Nb₂O₅ ends, before relaxing and in one cell of its face, in O₂, Nb₂ at 0.8 Å, O₂ at 1.2 Å, O₂ at 2.5 Å"], "other_endings": [], "bonding": "shortest distance across 2.11 Å (Nb–O, the film's atom first); contacts within 1.17 times their covalent radii and 0.7 Å of both atoms' shortest: Nb–O 3.6 per nm² at 2.11–2.48 Å, O–La 10.7 per nm² at 2.59–2.68 Å", "structure": {"cell_A": [[5.806, 0.0, 0.0], [0.0, 9.691, 0.0], [0.0, 0.0, 53.76]], "symbols": "La La O O O O O O B B B B O O O O O O La La La La O O O O O O B B B B O O O O O O La La La La O O O O O O B B B B O O O O O O La La La La O O O O O O B B B B O O O O O O La La La La O O O O O O B B B B O O O O O O La La O O Nb Nb O O O O O O Nb Nb O O O O Nb Nb O O O O O O Nb Nb O O O O Nb Nb O O O O O O Nb Nb O O O O Nb Nb O O O O O O Nb Nb O O O O Nb Nb O O O O O O Nb Nb O O O O Nb Nb O O O O O O Nb Nb O O", "substrate_atoms": 100, "positions_from_the_learned_potential_A": [[1.47, 2.44, 7.44], [1.44, 7.29, 7.44], [0.73, 4.84, 7.27], [2.17, 9.68, 7.27], [3.38, 6.13, 8.0], [5.33, 1.28, 8.0], [3.38, 3.67, 8.04], [5.33, 8.51, 8.04], [3.38, 4.91, 8.62], [5.33, 0.06, 8.62], [2.36, 9.69, 8.61], [0.54, 4.84, 8.61], [2.37, 1.19, 9.31], [0.53, 6.04, 9.31], [2.34, 8.51, 9.35], [0.57, 3.67, 9.35], [5.26, 0.08, 10.02], [3.45, 4.93, 10.02], [4.33, 2.51, 10.11], [4.38, 7.36, 10.11], [1.51, 5.03, 11.55], [1.4, 0.19, 11.55], [0.53, 7.42, 11.68], [2.37, 2.58, 11.68], [3.48, 8.78, 12.24], [5.23, 3.93, 12.24], [3.41, 6.4, 12.32], [5.3, 1.55, 12.32], [3.39, 7.61, 12.96], [5.32, 2.77, 12.96], [2.42, 2.61, 13.06], [0.49, 7.46, 13.06], [2.39, 3.83, 13.7], [0.51, 8.67, 13.7], [2.33, 1.45, 13.78], [0.57, 6.29, 13.78], [5.3, 2.8, 14.34], [3.41, 7.65, 14.34], [4.32, 5.19, 14.46], [4.39, 0.35, 14.46], [1.49, 7.72, 15.9], [1.41, 2.88, 15.9], [0.51, 0.42, 16.02], [2.39, 5.27, 16.02], [3.48, 1.78, 16.58], [5.23, 6.62, 16.58], [3.41, 9.09, 16.66], [5.3, 4.24, 16.66], [3.39, 0.62, 17.3], [5.32, 5.46, 17.3], [2.42, 5.3, 17.4], [0.49, 0.46, 17.4], [2.39, 6.52, 18.04], [0.51, 1.68, 18.04], [2.33, 4.14, 18.12], [0.57, 8.99, 18.12], [5.3, 5.49, 18.68], [3.41, 0.65, 18.68], [4.32, 7.89, 18.8], [4.39, 3.04, 18.8], [1.49, 0.73, 20.24], [1.41, 5.57, 20.24], [0.51, 3.12, 20.36], [2.39, 7.96, 20.36], [3.48, 4.47, 20.92], [5.23, 9.32, 20.92], [3.41, 2.09, 21.0], [5.3, 6.94, 21.0], [3.39, 3.31, 21.64], [5.32, 8.15, 21.64], [2.42, 8.0, 21.74], [0.49, 3.15, 21.74], [2.39, 9.21, 22.38], [0.51, 4.37, 22.38], [2.33, 6.83, 22.46], [0.57, 1.99, 22.46], [5.26, 8.19, 23.01], [3.43, 3.35, 23.01], [4.31, 0.89, 23.19], [4.41, 5.73, 23.21], [1.43, 3.39, 24.63], [1.49, 8.23, 24.63], [0.53, 5.83, 24.63], [2.38, 0.96, 24.65], [3.57, 7.11, 25.37], [5.14, 2.27, 25.25], [3.28, 4.8, 25.49], [5.41, 9.64, 25.37], [3.44, 5.99, 26.15], [5.27, 1.15, 26.03], [2.39, 0.95, 26.06], [0.49, 5.8, 26.04], [2.25, 2.17, 26.65], [0.62, 7.02, 26.65], [2.46, 9.41, 26.63], [0.38, 4.57, 26.6], [5.03, 1.2, 27.38], [3.68, 6.06, 27.52], [4.16, 3.44, 27.32], [4.58, 8.39, 27.31], [5.5, 4.82, 46.49], [2.59, 0.18, 46.49], [3.78, 3.84, 45.73], [0.88, 1.17, 45.72], [2.47, 2.54, 45.69], [5.37, 2.47, 45.7], [0.99, 0.61, 43.93], [3.9, 4.4, 43.93], [2.9, 2.26, 42.61], [5.8, 2.76, 42.6], [1.45, 1.3, 42.2], [4.35, 3.72, 42.2], [5.25, 0.41, 41.41], [2.35, 4.61, 41.41], [1.22, 2.18, 40.34], [4.12, 2.84, 40.34], [5.02, 1.3, 39.55], [2.12, 3.71, 39.55], [3.56, 0.36, 39.15], [0.66, 4.67, 39.16], [2.66, 3.03, 37.84], [5.55, 2.0, 37.84], [4.64, 4.66, 36.53], [1.73, 0.35, 36.52], [3.18, 3.72, 36.13], [0.27, 1.32, 36.13], [1.18, 2.84, 35.34], [4.08, 2.18, 35.34], [2.94, 4.62, 34.25], [0.04, 0.39, 34.26], [0.94, 3.73, 33.53], [3.84, 1.32, 33.49], [5.3, 2.78, 33.06], [2.41, 2.29, 33.0], [4.48, 0.6, 31.8], [1.3, 4.53, 31.8], [0.77, 2.05, 30.16], [3.89, 2.38, 29.66], [4.87, 1.0, 30.01], [1.05, 3.88, 30.08], [3.4, 9.45, 29.39], [5.32, 4.59, 29.34], [5.5, 9.67, 46.49], [2.59, 5.03, 46.49], [3.78, 8.69, 45.73], [0.88, 6.02, 45.72], [2.47, 7.38, 45.69], [5.37, 7.31, 45.7], [0.99, 5.46, 43.93], [3.9, 9.25, 43.93], [2.9, 7.11, 42.61], [5.8, 7.6, 42.6], [1.45, 6.14, 42.2], [4.35, 8.57, 42.2], [5.25, 5.26, 41.41], [2.35, 9.45, 41.41], [1.22, 7.03, 40.34], [4.12, 7.68, 40.34], [5.02, 6.15, 39.55], [2.12, 8.55, 39.55], [3.56, 5.21, 39.15], [0.66, 9.51, 39.16], [2.66, 7.87, 37.84], [5.55, 6.84, 37.84], [4.64, 9.51, 36.53], [1.73, 5.2, 36.52], [3.18, 8.56, 36.13], [0.27, 6.16, 36.13], [1.18, 7.68, 35.34], [4.08, 7.03, 35.34], [2.95, 9.49, 34.25], [0.01, 5.25, 34.26], [0.93, 8.54, 33.52], [3.85, 6.13, 33.43], [5.32, 7.57, 33.01], [2.4, 7.14, 33.1], [4.04, 5.5, 31.64], [1.49, 9.26, 31.78], [4.91, 7.28, 29.65], [2.14, 6.93, 29.96], [3.86, 5.9, 29.76], [1.83, 8.74, 30.03], [2.47, 4.39, 29.09], [0.39, 9.37, 29.09]], "relaxed_positions_A": [[1.47, 2.44, 7.44], [1.44, 7.29, 7.44], [0.73, 4.84, 7.27], [2.17, 9.68, 7.27], [3.38, 6.13, 8.0], [5.33, 1.28, 8.0], [3.38, 3.67, 8.04], [5.33, 8.51, 8.04], [3.38, 4.91, 8.62], [5.33, 0.06, 8.62], [2.36, 9.69, 8.61], [0.54, 4.84, 8.61], [2.37, 1.19, 9.31], [0.53, 6.04, 9.31], [2.34, 8.51, 9.35], [0.57, 3.67, 9.35], [5.26, 0.08, 10.02], [3.45, 4.93, 10.02], [4.33, 2.51, 10.11], [4.38, 7.36, 10.11], [1.51, 5.03, 11.55], [1.4, 0.19, 11.55], [0.53, 7.42, 11.68], [2.37, 2.58, 11.68], [3.48, 8.78, 12.24], [5.23, 3.93, 12.24], [3.41, 6.4, 12.32], [5.3, 1.55, 12.32], [3.39, 7.61, 12.96], [5.32, 2.77, 12.96], [2.42, 2.61, 13.06], [0.49, 7.46, 13.06], [2.39, 3.83, 13.7], [0.51, 8.67, 13.7], [2.33, 1.45, 13.78], [0.57, 6.29, 13.78], [5.3, 2.8, 14.34], [3.41, 7.65, 14.34], [4.32, 5.19, 14.46], [4.39, 0.35, 14.46], [1.49, 7.72, 15.9], [1.41, 2.88, 15.9], [0.51, 0.42, 16.02], [2.39, 5.27, 16.02], [3.48, 1.78, 16.58], [5.23, 6.62, 16.58], [3.41, 9.09, 16.66], [5.3, 4.24, 16.66], [3.39, 0.62, 17.3], [5.32, 5.46, 17.3], [2.42, 5.3, 17.4], [0.49, 0.46, 17.4], [2.39, 6.52, 18.04], [0.51, 1.68, 18.04], [2.33, 4.14, 18.12], [0.57, 8.99, 18.12], [5.3, 5.49, 18.68], [3.41, 0.65, 18.68], [4.32, 7.89, 18.8], [4.39, 3.04, 18.8], [1.49, 0.73, 20.24], [1.41, 5.57, 20.24], [0.51, 3.12, 20.36], [2.39, 7.96, 20.36], [3.48, 4.47, 20.92], [5.23, 9.32, 20.92], [3.41, 2.09, 21.0], [5.3, 6.94, 21.0], [3.39, 3.31, 21.64], [5.32, 8.15, 21.64], [2.42, 8.0, 21.74], [0.49, 3.15, 21.74], [2.39, 9.21, 22.38], [0.51, 4.37, 22.38], [2.33, 6.83, 22.46], [0.57, 1.99, 22.46], [5.27, 8.19, 23.02], [3.43, 3.35, 23.02], [4.3, 0.89, 23.14], [4.41, 5.73, 23.14], [1.42, 3.37, 24.59], [1.49, 8.22, 24.58], [0.52, 5.81, 24.64], [2.39, 0.95, 24.65], [3.57, 7.11, 25.38], [5.14, 2.27, 25.29], [3.26, 4.8, 25.51], [5.43, 9.64, 25.4], [3.43, 5.99, 26.14], [5.28, 1.14, 26.05], [2.39, 0.94, 26.05], [0.49, 5.79, 26.04], [2.25, 2.16, 26.66], [0.62, 7.01, 26.66], [2.47, 9.4, 26.64], [0.38, 4.57, 26.63], [5.04, 1.19, 27.43], [3.66, 6.06, 27.54], [4.15, 3.43, 27.27], [4.59, 8.38, 27.26], [5.47, 4.8, 46.43], [2.56, 0.16, 46.44], [3.76, 3.82, 45.67], [0.85, 1.15, 45.67], [2.44, 2.51, 45.64], [5.34, 2.44, 45.64], [0.97, 0.59, 43.87], [3.87, 4.38, 43.87], [2.87, 2.24, 42.55], [5.77, 2.73, 42.54], [1.42, 1.27, 42.14], [4.33, 3.7, 42.14], [5.22, 0.39, 41.35], [2.32, 4.58, 41.35], [1.2, 2.16, 40.28], [4.09, 2.81, 40.28], [4.99, 1.28, 39.49], [2.1, 3.68, 39.49], [3.53, 0.34, 39.09], [0.63, 4.64, 39.11], [2.64, 3.0, 37.78], [5.52, 1.97, 37.78], [4.62, 4.64, 36.47], [1.71, 0.33, 36.46], [3.16, 3.69, 36.07], [0.24, 1.29, 36.07], [1.15, 2.81, 35.28], [4.06, 2.16, 35.28], [2.91, 4.59, 34.21], [0.02, 0.37, 34.22], [0.94, 3.71, 33.47], [3.84, 1.28, 33.39], [5.3, 2.75, 33.02], [2.41, 2.27, 32.95], [4.46, 0.59, 31.73], [1.3, 4.53, 31.76], [0.77, 2.04, 30.1], [3.9, 2.41, 29.64], [4.87, 1.0, 29.89], [1.04, 3.87, 30.03], [3.4, 9.45, 29.35], [5.31, 4.6, 29.31], [5.47, 9.64, 46.43], [2.56, 5.0, 46.44], [3.76, 8.66, 45.67], [0.85, 5.99, 45.67], [2.44, 7.36, 45.64], [5.34, 7.29, 45.64], [0.97, 5.43, 43.87], [3.87, 9.22, 43.87], [2.87, 7.08, 42.55], [5.77, 7.58, 42.54], [1.42, 6.12, 42.14], [4.33, 8.54, 42.14], [5.22, 5.23, 41.35], [2.32, 9.43, 41.35], [1.2, 7.0, 40.28], [4.09, 7.66, 40.28], [4.99, 6.12, 39.49], [2.1, 8.53, 39.49], [3.53, 5.18, 39.09], [0.63, 9.49, 39.11], [2.64, 7.85, 37.78], [5.52, 6.82, 37.78], [4.62, 9.48, 36.47], [1.71, 5.17, 36.46], [3.16, 8.54, 36.07], [0.24, 6.14, 36.07], [1.15, 7.66, 35.28], [4.06, 7.01, 35.28], [2.92, 9.47, 34.21], [-0.02, 5.23, 34.21], [0.92, 8.53, 33.44], [3.84, 6.09, 33.33], [5.3, 7.54, 32.95], [2.38, 7.12, 33.04], [4.02, 5.45, 31.59], [1.48, 9.29, 31.75], [4.9, 7.3, 29.7], [2.13, 6.91, 29.93], [3.86, 5.91, 29.64], [1.83, 8.72, 29.99], [2.46, 4.37, 29.06], [0.42, 9.33, 29.05]], "largest_force_eV_per_A": 0.07}, "notes_on_the_results": {"warnings": ["The joined cell has rearranged, moving an atom of O in Nb₂O₅ by 1.6 Å, and another search could end elsewhere.", "Alone, the slab of Nb₂O₅ has rearranged, moving an atom of O by 2.3 Å. Its bare levels are that slab's, and the work is measured against it."]}, "run_times": ["structure search with the learned potential PET-MAD and D3 (184 atoms): 652 s on 16 vCPUs (AMD EPYC).", "r²SCAN+rVV10 potentials and edges of a bulk crystal in our DFT code, 2 runs (14 to 20 atoms): 8 to 9 s each on 16 vCPUs (AMD EPYC, Intel Xeon).", "HSE06 band edges of a bulk crystal in our DFT code, 2 runs (14 to 20 atoms): 14 to 19 s each on 16 vCPUs (AMD EPYC, Intel Xeon).", "r²SCAN+rVV10 relaxation of a slab in our DFT code, 3 runs (84 to 184 atoms): 104 to 957 s each on 16 vCPUs (Intel Xeon).", "r²SCAN+rVV10 single point of a slab in our DFT code, 3 runs (84 to 184 atoms): 33 to 235 s each on 16 vCPUs (Intel Xeon)."]}